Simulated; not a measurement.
{"formula": "InTa6Cl18", "space_group": "R-3", "property": "orbital make-up of the electronic states", "method": {"name": "r²SCAN, with Löwdin's projections of the states", "program": "our DFT code", "known_error": "In our tests on 61 crystals, our DFT code and VASP agreed within 0.05 eV on a centre and 1 point on a share nine times in ten, but another choice of orbitals often changes a share by 10 to 60% of itself, and typically moves a centre by 0.1 eV, or by 0.3 for an early metal's d and 0.7 for a metal's p."}, "notes": ["Our DFT code projects the states on free atoms' orbitals, made orthogonal by Löwdin's method, and our own script averages over energy, so counts and shares are approximate.", "A shell's centre is the mean energy of the middle 80% of its filled states, over all its element's atoms, and its marks are the means around their 10% and 90% points. Its count includes its share of the bonds, so a formally empty shell has one too.", "Energies are from the valence-band top, and states are counted down to −17 eV. A shell may have gaps between its marks, so its centre is a mean and needn't be a level. Weight in a distant band can pull a mark far out, and the centre too.", "The shares of the highest filled and the lowest empty state are means over any states that are degenerate with them. Those within 0.3 eV can differ, since a flatter band nearby can outweigh that state.", "The rest of the states lies in shells that aren't named, such as most elements' outer s, or in no orbital, as between the atoms. Most metals' empty p shells aren't projected on, so their neighbours' counts and shares take in part of that weight.", "These states are calculated without spin–orbit coupling, which would split In 5p and Ta 5d.", "The remaining notes are on the crystal's structure and ground state.", "r²SCAN can choose the wrong magnetic order, or give one to a crystal that really has none."], "caution": "The crystal's structure or ground state is in some doubt; see the notes after the results.", "values": {"filled_shells": {"In 5s": {"electrons_per_atom": 0.8, "centre_eV": -8.42, "lower_mark_eV": -16.5, "upper_mark_eV": -5.4}, "In 5p": {"electrons_per_atom": 1.3, "centre_eV": null, "lower_mark_eV": null, "upper_mark_eV": -4.1}, "Ta 5d": {"electrons_per_atom": 3.5, "centre_eV": -3.38, "lower_mark_eV": -6.5, "upper_mark_eV": -1.2}, "Cl 3p": {"electrons_per_atom": 5.3, "centre_eV": -4.63, "lower_mark_eV": -6.5, "upper_mark_eV": -3.0}}, "shares_within_0.3_eV_of_the_valence_band_top_percent": {"Ta 5d": 60, "Cl 3p": 35, "the rest": 5}, "shares_within_0.3_eV_of_the_conduction_band_bottom_percent": {"Ta 5d": 62, "Cl 3p": 33, "the rest": 5}, "shares_of_the_highest_filled_state_percent": {"Ta 5d": 60, "Cl 3p": 35, "the rest": 5}, "shares_of_the_lowest_empty_state_percent": {"Ta 5d": 62, "Cl 3p": 33, "the rest": 5}}, "structure": {"cell": {"a": 9.3, "c": 25.055}, "sites": [["In", "3a", 0, 0, 0], ["Ta", "18f", 0.0461, 0.1991, 0.5475], ["Cl", "18f", 0.024, 0.2367, 0.9417], ["Cl", "18f", 0.0493, 0.2522, 0.1676], ["Cl", "18f", 0.0531, 0.2338, 0.3889]], "relaxed_in": "r²SCAN", "starting_structure": "a guess, made by putting other elements into another crystal's structure, and relaxing or resizing it with learned potentials"}, "ground_state": {"method": "r²SCAN", "program": "our DFT code", "energy_above_hull_meV_per_atom": 2, "magnetic_order": "antiferromagnetic"}, "notes_on_the_results": {"notes": ["Part of In 5p lies far down, among the s bands, which pull its lower mark down to −16.2 eV, and can pull its centre too, which comes out at −9.35 eV, so neither is given as a value.", "The remaining notes are on the crystal's structure and ground state.", "Each spin is spread over several atoms or lies between them. The spin density's absolute value adds up to 1.15 μB per formula unit, and the moments within atomic spheres, without their signs, to 0.57. The state that counts as parallel spins has a net moment of 1.00 μB per formula unit.", "The ground state's band edges weren't searched for again with spin–orbit coupling, so its gap with that may be too wide.", "In r²SCAN, a gap as narrow as this crystal's is often half the real one, or less."]}, "run_times": {"this_property": ["Our DFT code, r²SCAN single point with density of states (50 atoms, 4×4×4 k-mesh, 8×8×8 k-mesh for the density of states, spin-polarised): 7.6 min on 16 vCPUs (Intel Xeon)."]}}